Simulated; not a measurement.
{"formula": "RbLa2NbO6", "space_group": "C2/m", "property": "Bader charges", "method": {"name": "r²SCAN, with Bader's analysis of the density", "program": "our DFT code", "known_error": "In our tests on over 100 crystals, our DFT code's and VASP's mean charges of an element differed by 0.01 e in the median, and by about 0.3 e at most, in perchlorates, where our DFT code's match a calculation with all the electrons."}, "notes": ["Sites are numbered by element in the order of the structure's list, and are given only where an element's atoms differ by 0.05 e or more.", "A Bader charge is not an oxidation state: in a salt it's usually smaller, and in an alloy it also counts how the atoms share the space.", "Our own script averages the atoms' charges, and gives any maximum of the density on a bond between two like atoms of a non-metal or metalloid to those atoms.", "The remaining notes are on the crystal's structure and ground state.", "In a wide-gap oxide of Ti, V, Nb, Ta, Mo or W, the gap in r²SCAN is typically 0 to 15% below the measured edge of absorption, by our tests."], "structure": {"cell": {"a": 12.926, "b": 5.825, "c": 8.966, "beta": 106.24}, "sites": [["Rb", "4i", 0.1182, 0, 0.4779], ["La", "4i", 0.1303, 0, 0.9306], ["La", "4i", 0.4125, 0, 0.7957], ["Nb", "4i", 0.3411, 0, 0.2928], ["O", "4g", 0, 0.2518, 0], ["O", "4i", 0.3303, 0, 0.4926], ["O", "8j", 0.0513, 0.2728, 0.7149], ["O", "8j", 0.2364, 0.2305, 0.1694]], "relaxed_in": "r²SCAN", "starting_structure": "a guess, made by putting other elements into another crystal's structure, and relaxing or resizing it with learned potentials"}, "values": {"mean_charges_e": {"Rb": 0.84, "La": 2.16, "Nb": 2.71, "O": -1.31}, "charges_of_unlike_sites_e": {"O1": -1.35, "O2": -1.23, "O3": -1.29, "O4": -1.35}, "mean_basin_volumes_Å3": {"Rb": 22.8, "La": 18.7, "Nb": 10.4, "O": 15.2}}, "ground_state": {"method": "r²SCAN", "program": "our DFT code", "energy_above_hull_meV_per_atom": 0, "magnetic_order": "none"}, "run_times": {"this_property": ["Our DFT code, r²SCAN single point with Bader charges (20 atoms, 147 k-points): 23 s on 16 vCPUs (Intel Xeon)."]}}